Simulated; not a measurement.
{"formula": "Ga7S10", "space_group": "R32", "property": "band gap", "method": {"name": "HSE06, without phonons or spin–orbit coupling, but for the values that name the coupling", "program": "dft", "known_error": "In our tests on 150 semiconductors to which it gave 1 to 4 eV, HSE06 missed the measured gap by 0.3 eV on average, and was up to about 1 eV too narrow in ionic ones."}, "notes": ["HSE06's band edges were sought on its k-mesh, at points where the ground state's bands lie at or near their edges, and where its own levels pointed to a narrower gap. So a place that symmetry doesn't fix is usually taken from those bands, and is only rough.", "Coordinates of k are in the reciprocal axes of the conventional cell."], "values": {"band_gap_eV": 3.39, "gap_type": "indirect, but nearly direct", "valence_top_at": "near k = (0, 0, 1)", "conduction_bottom_at": "near k = (0, 0.03, 0.73)", "least_direct_gap_eV": 3.41, "least_direct_gap_at": "near k = (0.04, 0, 0.83)", "band_gap_with_spin_orbit_eV": 3.38}, "structure": {"cell": {"a": 12.852, "c": 16.15}, "sites": [["Ga", "6c", 0, 0, 0.0759], ["Ga", "18f", 0.0073, 0.4177, 0.7498], ["Ga", "18f", 0.0781, 0.1937, 0.2732], ["S", "6c", 0, 0, 0.3257], ["S", "9d", 0.5796, 0, 0], ["S", "9e", 0.1835, 0, 0.5], ["S", "18f", 0.0322, 0.4632, 0.3889], ["S", "18f", 0.0638, 0.8754, 0.1338]], "relaxed_in": "r²SCAN", "starting_structure": "a guess, made by putting other elements into another crystal's structure, and relaxing or resizing it with learned potentials"}, "ground_state": {"method": "r²SCAN", "program": "dft", "energy_above_hull_meV_per_atom": 5, "band_gap_eV": 2.69, "magnetic_order": "none"}, "notes_on_the_results": {"notes": ["At their nearest, the two edges' k-points lie 0.11 Å⁻¹ apart.", "The gap with spin–orbit coupling is HSE06's, less the 0.01 eV that the coupling takes from the gap in r²SCAN on this structure."]}, "run_times": {"this_property": ["HSE06 single point with band energies (34 atoms, 3×3×3 k-mesh, bands at 4 k-points): 98 s on 32 vCPUs (AMD EPYC).", "r²SCAN+SOC single point with band energies (34 atoms, 3×3×3 k-mesh, with a search for the band edges over many further k-points): 2.6 min on 16 vCPUs (AMD EPYC).", "Together these used 94 vCPU-minutes.", "Of these, the runs added for a study of the band edges with spin–orbit coupling (methods run: r²SCAN+SOC) used 41 vCPU-minutes.", "A calculation may also rest on runs that weren't added for it."]}}